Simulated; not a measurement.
{"property": "how strain changes a point defect's energies", "host": "cuprite Cu2O", "formula": "Cu2O", "defect": "Na on a site of Cu paired with an interstitial H", "symbol": "Na_Cu–H_i", "method": "Plane-wave PAW DFT, in a supercell of 120 sites with one k-point away from Γ, Gaussian smearing of 0.01 eV and no symmetry, at 0 K and without vibrations, dispersion or spin–orbit coupling. Each charge starts from its own lowest site, structure and spin, which a search of many sites, rebonded shapes and random moves had found in r²SCAN and HSE06, without strain and with an older build. HSE06 relaxed the atoms to 0.005 eV/Å without strain, and to 0.01 at each strain of the series. DD-r²SCAN, r²SCAN and HSEsol each moved the atoms again, without strain. Each method has its own lattice and elastic constants, and its cutoff's middle is 510 eV in HSE06, 570 eV in DD-r²SCAN, 570 eV in r²SCAN and 570 eV in HSEsol. DD-r²SCAN is a dielectric-dependent global hybrid on r²SCAN, whose 12.1% of exact exchange is the inverse of r²SCAN's optical permittivity. Each relaxed cell was searched for lower electronic states, with an open shell's net spin held. A strained one starts from the unstrained structure and magnetic order, so another form may come lower under strain. Dipoles come from the stress less the perfect supercell's, averaged over the defect's own symmetry. Charged formation energies have Kumagai and Oba's correction, with r²SCAN's static permittivity and its slope in the strain. Their dipoles take the band edge's own slope, in place of the program's estimated offset.", "known_error": "Against measurements, and as a share of their mean size, HSE06 missed the volumes of 12 dopants in Si, Ge, GaAs and diamond by 20% on average, the pressure shifts of 16 levels in Si, Ge, GaAs and InP by 19%, and the traceless dipoles of 6 defects in Si and diamond by 26%, with every clear sign right. Most of those levels' shifts are largely the band's own. No other host was checked, and so no oxide or nitride.", "definitions": "Strain and stress are positive in tension. The conventional cell's a lies along x and its b in the plane of x and y, and tensors are listed as xx, yy, zz, yz, xz and xy. The elastic dipole is minus the formation energy's slope in the strain, with the atoms' chemical potentials fixed. The relaxation volume is that energy's slope in the pressure, where 1 Å³ is 6.24 meV/GPa. It's the crystal's change of volume at a fixed number of sites. An atom's listed neighbours are only its nearest, and may leave out bonds that are over about a tenth longer. A charged defect's values depend on where its electrons go, and have the Fermi level tied to the valence band's top unless they name the conduction band. Where a strain splits either edge, dipoles and slopes take its mean, while the series takes the highest valence state and the lowest conduction one. Under biaxial strain the crystal is a film on the named plane with a free face, and under uniaxial stress a bar along the named direction with free sides, both by linear elasticity. Slopes are for the printed orientation under each equivalent plane or direction. The series takes at each sign the one that lowers the energy most, as if the defect could turn. Each charge is oriented and turned by itself, so the difference of two charges' printed slopes needn't be a level's. The values hold only for the printed form and its copies under the host's symmetry. Any form on an unlike site or along an unlike bond wasn't strained, though it can lie close in energy and have slopes of the other sign.", "notes": ["By the search it can also take the charge -1, at which it wasn't strained.", "All the methods share a supercell and k-point that needn't have the host's symmetry. Where an unpaired electron has nearly equal orbitals to choose from, that can pick one or turn the dipole.", "DD-r²SCAN has no value for the charge +1, since an atom moved 0.55 Å from HSE06's structure.", "r²SCAN has no value for the charge +1, since an atom moved 0.56 Å from HSE06's structure.", "HSEsol has no value for the charge +1, since an atom moved 0.50 Å from HSE06's structure.", "At a volume change of -1.5% in HSE06, the charge +1 may have changed its form, as an atom moved 0.53 Å.", "In HSE06 the relaxation volume of the charge +1 is 8.8 Å³ by the energies at the two pressures, against 11.1 by the stress, so it's unsure or changes quickly with the volume."], "host_crystal": {"space_group": "Pn-3m", "a_b_c_Å": {"HSE06": [4.282, 4.282, 4.282], "DD-r²SCAN": [4.249, 4.249, 4.249], "r²SCAN": [4.247, 4.247, 4.247], "HSEsol": [4.227, 4.227, 4.227]}, "volume_per_atom_Å3": {"HSE06": 13.08, "DD-r²SCAN": 12.78, "r²SCAN": 12.77, "HSEsol": 12.59}, "bulk_modulus_GPa": {"HSE06": 114, "DD-r²SCAN": 126, "r²SCAN": 128, "HSEsol": 129}, "elastic_constants_in_HSE06_GPa": {"C11": 127, "C12": 108, "C44": 13}, "band_gap_eV": {"HSE06": 1.97, "DD-r²SCAN": 1.83, "r²SCAN": 0.79, "HSEsol": 2.05}, "gap_under_pressure_meV_per_GPa": {"HSE06": 23.9, "DD-r²SCAN": 20.7, "r²SCAN": 18.2, "HSEsol": 23.0}, "dipole_to_add_per_unit_charge_for_the_conduction_band_in_HSE06_eV": [2.7, 2.7, 2.7, 0.0, 0.0, 0.0]}, "states": [{"charge": 1, "net_spin_μB": 0, "structure_in_HSE06": {"point_group_within_0.1_Å": "1", "in_words": "One Na has 1 O at 2.13 Å, 1 H at 2.13 Å, 1 O at 2.35 Å, 3 Cu at 2.63 to 2.80 Å and 2 Cu at 3.00 to 3.04 Å, and lies 0.79 Å from a site of Cu, which in the perfect crystal has 2 neighbours at a mean 1.85 Å. One H lies between the sites, with 1 O at 0.97 Å. The host's other largest moves are Cu by 0.50 Å and Cu by 0.32 Å.", "nearest_atoms_Å": ["Na 0.59 0.26 0.85", "H -0.59 -0.26 -0.85", "O -0.88 0.67 -0.94", "Cu -2.21 -0.16 -2.11", "O 1.53 -1.50 1.58", "Cu 0.26 2.07 2.73", "Cu -1.97 1.71 0.27", "Cu 2.61 2.00 0.31", "Cu 2.61 -0.47 2.65", "Cu -1.88 -0.26 2.55"]}, "Bader_charges_and_volumes_in_HSE06": "Na +0.84 e and 8.4 Å³; H +0.55 e and 2.5 Å³; the perfect host's Cu +0.58 e and 14.2 Å³; the perfect host's O -1.16 e and 10.9 Å³", "elastic_dipole_eV": {"HSE06": [8.5, 6.8, 8.4, -0.4, 1.6, 0.0]}, "relaxation_volume_Å3": {"HSE06": 11.1}, "relaxation_volume_with_the_Fermi_level_at_the_conduction_band_Å3": {"HSE06": 15.0}, "slopes_of_the_formation_energy": {"meV_per_%_of_biaxial_strain": {"(0 0 1)": {"HSE06": -10}, "(0 1 0)": {"HSE06": -55}, "(1 0 0)": {"HSE06": -7}}, "meV_per_%_of_strain_under_uniaxial_stress": {"[1 1 0], [1 -1 0]": {"HSE06": -3}, "[1 0 1]": {"HSE06": -39}, "[1 0 -1], [0 1 1]": {"HSE06": 2}, "[0 1 -1]": {"HSE06": -7}}}}, {"charge": 0, "net_spin_μB": 1, "structure_in_HSE06": {"point_group_within_0.04_Å": "1", "in_words": "One Na has 2 O at 2.15 to 2.17 Å, 1 H at 2.25 Å and 5 Cu at 3.01 to 3.07 Å, and lies 0.16 Å from a site of Cu, which in the perfect crystal has 2 neighbours at a mean 1.85 Å. One H lies between the sites, with 3 Cu at 1.70 to 1.81 Å and 1 Na at 2.25 Å. The host's other largest moves are O by 0.44 Å. The largest moments, in μB, are 0.27 on Cu, 0.21 on Cu, 0.20 on Cu and 0.10 on H.", "nearest_atoms_Å": ["Na 0.66 -0.64 0.65", "H -0.66 0.64 -0.65", "Cu -1.49 -0.58 -1.50", "Cu -1.40 1.73 0.57", "Cu 0.57 1.73 -1.42", "O 1.84 0.71 1.84", "O -0.57 -1.91 -0.59", "Cu 0.66 -2.69 2.85", "Cu 2.85 -2.69 0.64", "Cu -1.50 -0.47 2.82", "Cu 2.83 -0.47 -1.52"]}, "Bader_charges_and_volumes_in_HSE06": "Na +0.85 e and 8.5 Å³; H -0.31 e and 5.7 Å³", "elastic_dipole_eV": {"HSE06": [6.4, 8.0, 6.4, 0.7, 1.1, 0.7], "DD-r²SCAN": [6.6, 8.2, 6.6, 0.6, 1.0, 0.5], "r²SCAN": [6.6, 8.1, 6.6, 0.5, 0.9, 0.4], "HSEsol": [6.8, 8.4, 6.9, 0.7, 1.1, 0.6]}, "relaxation_volume_Å3": {"HSE06": 9.8, "DD-r²SCAN": 9.0, "r²SCAN": 8.9, "HSEsol": 9.2}, "slopes_of_the_formation_energy": {"meV_per_%_of_biaxial_strain": {"(0 0 1)": {"HSE06": -34, "DD-r²SCAN": -31, "r²SCAN": -30, "HSEsol": -32}, "(0 1 0)": {"HSE06": 8, "DD-r²SCAN": 11, "r²SCAN": 9, "HSEsol": 9}, "(1 0 0)": {"HSE06": -36, "DD-r²SCAN": -33, "r²SCAN": -32, "HSEsol": -34}}, "meV_per_%_of_strain_under_uniaxial_stress": {"[1 1 0]": {"HSE06": -21, "DD-r²SCAN": -16, "r²SCAN": -12, "HSEsol": -18}, "[1 0 1]": {"HSE06": -13, "DD-r²SCAN": -11, "r²SCAN": -12, "HSEsol": -12}, "[1 0 -1]": {"HSE06": 18, "DD-r²SCAN": 17, "r²SCAN": 16, "HSEsol": 18}, "[1 -1 0], [0 1 -1]": {"HSE06": -2, "DD-r²SCAN": -1, "r²SCAN": 1, "HSEsol": -2}, "[0 1 1]": {"HSE06": -22, "DD-r²SCAN": -18, "r²SCAN": -14, "HSEsol": -20}}}}], "levels": [{"transition": "(+1/0)", "above_the_valence_band_eV": {"HSE06": 0.93}, "growth_of_its_distance_from_the_valence_band_meV_per_GPa": {"HSE06": -9}, "growth_of_its_distance_from_the_conduction_band_meV_per_GPa": {"HSE06": 32}}], "agreement_of_the_methods": "Each of the defect's volumes and slopes has 1 to 4 methods. Of the 8 that aren't close to zero, they agree on every sign, and their range is a median 13% of the largest size.", "series_in_HSE06": {"hydrostatic_pressure": {"volume_change_%": [-1.5, 0.0, 1.5], "pressure_GPa": [1.77, 0.0, -1.64], "band_gap_eV": [2.007, 1.966, 1.925], "charge_+1": {"change_in_formation_energy_meV": [62, 0, -125], "the_same_at_the_conduction_band_meV": [104, 0, -166], "mean_distance_from_Na_to_its_2_nearest_O_Å": [2.269, 2.237, 2.271], "mean_distance_from_H_to_its_1_nearest_O_Å": [0.972, 0.975, 0.974]}, "charge_0": {"change_in_formation_energy_meV": [103, 0, -105], "mean_distance_from_Na_to_its_2_nearest_O_Å": [2.14, 2.16, 2.182], "mean_distance_from_H_to_its_3_nearest_Cu_Å": [1.769, 1.773, 1.777]}, "(+1/0)_above_the_valence_band_eV": [0.975, 0.934, 0.954]}, "biaxial_strain_on_(0 0 1)_unless_another_is_named": {"strain_%": [-2.0, -1.0, 0.0, 1.0, 2.0], "stress_GPa": [-1.04, -0.52, 0.0, 0.51, 1.02], "volume_change_per_unit_strain": 0.3, "band_gap_eV": [1.921, 1.945, 1.966, 1.904, 1.847], "rise_of_the_valence_top_beyond_its_mean_slope_meV": [54, 27, 0, 51, 96], "charge_+1": {"plane": ["(1 0 0)", "(1 0 0)", null, "(0 1 0)", "(0 1 0)"], "change_in_formation_energy_meV": [57, 30, 0, -5, -19], "the_same_at_the_conduction_band_meV": [13, 10, 0, -67, -138], "mean_distance_from_Na_to_its_2_nearest_O_Å": [2.225, 2.231, 2.237, 2.24, 2.244], "mean_distance_from_H_to_its_1_nearest_O_Å": [0.976, 0.976, 0.975, 0.976, 0.976]}, "charge_0": {"plane": ["(0 1 0)", "(0 1 0)", null, "(1 0 0)", "(1 0 0)"], "change_in_formation_energy_meV": [-15, -8, 0, -37, -77], "mean_distance_from_Na_to_its_2_nearest_O_Å": [2.15, 2.155, 2.16, 2.164, 2.168], "mean_distance_from_H_to_its_3_nearest_Cu_Å": [1.772, 1.772, 1.773, 1.773, 1.774]}, "(+1/0)_above_the_valence_band_eV": [0.861, 0.896, 0.934, 0.902, 0.876]}, "uniaxial_stress_along_[1 1 0]_unless_another_is_named": {"strain_%": [-1.0, 0.0, 1.0], "stress_GPa": [-0.35, 0.0, 0.35], "volume_change_per_unit_strain": 0.1, "band_gap_eV": [1.945, 1.966, 1.945], "rise_of_the_valence_top_beyond_its_mean_slope_meV": [23, 0, 17], "charge_+1": {"direction": ["[1 0 -1]", null, "[1 0 1]"], "change_in_formation_energy_meV": [20, 0, -22], "the_same_at_the_conduction_band_meV": [0, 0, -42], "mean_distance_from_Na_to_its_2_nearest_O_Å": [2.239, 2.237, 2.241], "mean_distance_from_H_to_its_1_nearest_O_Å": [0.975, 0.975, 0.975]}, "charge_0": {"direction": ["[1 0 -1]", null, "[0 1 1]"], "change_in_formation_energy_meV": [-17, 0, -22], "mean_distance_from_Na_to_its_2_nearest_O_Å": [2.159, 2.16, 2.163], "mean_distance_from_H_to_its_3_nearest_Cu_Å": [1.77, 1.773, 1.774]}, "(+1/0)_above_the_valence_band_eV": [0.896, 0.934, 0.933]}}, "run_times": ["HSE06 relaxation and search for lower states of the perfect supercell, in the DFT code (120 atoms): 37 s on one H200.", "HSE06 relaxation and search for lower states, in the DFT code, 2 runs (121 atoms): 43 to 48 s each on one H100.", "HSE06 relaxations and searches for lower states under strain of the perfect supercell, in the DFT code, 5 runs (120 atoms): 62 to 117 s each on one H200.", "HSE06 relaxations and searches for lower states under strain of the perfect supercell, in the DFT code (120 atoms): 118 s on one H100.", "HSE06 relaxations and searches for lower states under strain, in the DFT code, 2 runs (121 atoms): 215 to 265 s each on one H100.", "DD-r²SCAN relaxation and search for lower states of the perfect supercell, in the DFT code (120 atoms): 50 s on one H100.", "DD-r²SCAN relaxation and search for lower states, in the DFT code, 2 runs (121 atoms): 51 to 52 s each on one H100.", "r²SCAN relaxation and search for lower states of the perfect supercell, in the DFT code (120 atoms): 319 s on 8 vCPUs (AMD EPYC).", "r²SCAN relaxation and search for lower states, in the DFT code, 2 runs (121 atoms): 407 to 590 s each on 8 vCPUs (AMD EPYC 9755).", "HSEsol relaxation and search for lower states of the perfect supercell, in the DFT code (120 atoms): 57 s on one H200.", "HSEsol relaxation and search for lower states, in the DFT code, 2 runs (121 atoms): 59 to 65 s each on one H100."]}